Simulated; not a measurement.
{"title": "N dissolved in VSi₂, between its sites and at its vacancies", "series": ["Light impurities in VSi₂, at Si vacancies", "Light impurities in VSi₂, at V vacancies", "Light impurities in VSi₂, between the sites", "N in silicides, at vacancies", "N in silicides, between the sites"], "method": "Plane-wave PAW DFT in VASP 6.6.1, in a neutral periodic cell of the ideal crystal, of fixed size, with no spin–orbit coupling. The supercells have no spin, though PBEsol tested the guest's main structures for a moment. The learned potentials PET-MAD-S 1.6 and PET-OMat-S 1.0 proposed structures and shaped the optimiser's steps, and give none of the values. r²SCAN relaxed them with quicker settings: a coarse 2×2×2 k-mesh, a smearing of 0.2 eV, a cutoff of 400 eV, and softer PAW datasets, some with fewer semicore shells. Those also gave the guest's force constants, by central differences with the host held still. Its final energies are single points at 500 eV, with the recommended or harder datasets, on a 5×4×4 mesh in the coarse mesh's density (Harris's energy), extrapolated from a smearing of 0.1 eV to none. For those each structure was given any symmetry that it had within 0.1 Å, and stretched to those datasets' lattice, which was relaxed at 800 eV. r²SCAN+rVV10, PBEsol and RPBE gave single points at those structures on the coarse mesh, stretched to each one's own lattice (for r²SCAN+rVV10 only to first order, by the pressure), and take r²SCAN's correction for the mesh and its force constants. Each relaxed its own gases and elements.", "search": "Each potential relaxed the guest from starts all over the crystal and within 2.8 Å of each vacancy, and shook the lowest forms. Forms with a neighbour of another element in the vacancy, and the guest at that neighbour's site, were also sought. r²SCAN screened the unlike low ones by single points, and relaxed the likeliest. A lower form can be missed, and the guest meets no other defect or guest. Twenty random cases were searched again, harder and from another seed but with the same potentials. They gave no lower interstitial, and one trap that was 0.04 eV lower. ", "definitions": "A solution energy is that of putting one guest atom in the crystal, in the lowest form found, and is positive where that costs energy. It's static unless it has the zero-point energies, of the guest and the gas alone. At a vacancy the guest may take the empty site or lie beside it, and the removed atom joins its own pure element (diamond-cubic Si; body-centred cubic V), so those energies are lower in a crystal that is poor in that element, and the sites are not for one equilibrium. A binding energy is that gained when an interstitial guest meets a vacancy that is already there. A solubility is the guests per host atom in equilibrium with 1 bar of each named gas, for an ideal gas and guests that don't meet. Above about −2 it only says how far the guest's activity must fall for the solution to be dilute, and any compound that the guest forms with the host would cap it. Values at a temperature count the guest's own harmonic vibrations and its equivalent places, but not the host's vibrations, expansion, melting or changes of phase, which can be worth a decade or two. A relaxation volume is the defect's swelling of the crystal at a fixed shape: the rise in the cell's pressure times its volume, over the bulk modulus for an even scaling of the perfect crystal. A free crystal's can differ much where the crystal is anisotropic or its atoms shift under pressure, and a small one even in sign. The strain energy is roughly what the even swelling would release, and hasn't been taken off.", "known_errors": "We found no sound measurement for this sort of guest and host, so these values are unchecked. In tests, a still finer mesh moved solution and binding energies by up to 0.07 eV (6%) in eight cases, harder datasets at 600 eV by up to 0.04 eV (1%) in six, and a self-consistent density moved five solution energies by up to 0.03 eV (1%). Seventeen metals' vacancies were within 3% of a second program's. The fine mesh's own correction can be 0.6 eV (20 to 60%), so the other methods, which borrow it, aren't wholly independent. The cell's size wasn't tested. Relaxation volumes come from the coarse mesh, and were up to 12% off for five interstitials, and probably about 20% for copper's vacancy, though one doubtful test gave 50%.", "host": {"name": "VSi₂", "structure": "CrSi₂ type", "space_group": "P6_222 (180)", "r²SCAN lattice constants, Å": [4.532, 4.532, 6.327], "r²SCAN bulk modulus, under a uniform stretch with no relaxation, GPa": 189, "supercell": "162 sites, about 13 Å or more from their images", "formation energy, eV per atom": {"r²SCAN": -0.46, "r²SCAN+rVV10": -0.49, "PBEsol": -0.59, "RPBE": -0.45}, "r²SCAN mean Bader charges, e": {"V": 0.86, "Si": -0.43}}, "forms": {"as an interstitial": {"solution energy, eV": {"from N₂ gas": {"static": {"r²SCAN": 1.75, "r²SCAN+rVV10": 1.65, "PBEsol": 1.6, "RPBE": 2.11}, "with zero-point energies": {"r²SCAN": 1.79, "r²SCAN+rVV10": 1.7, "PBEsol": 1.64, "RPBE": 2.15}}, "from NH₃, leaving H₂": {"static": {"r²SCAN": 2.74, "r²SCAN+rVV10": 2.65, "PBEsol": 2.83, "RPBE": 2.93}, "with zero-point energies": {"r²SCAN": 2.34, "r²SCAN+rVV10": 2.25, "PBEsol": 2.44, "RPBE": 2.54}}}, "agreement": "r²SCAN, r²SCAN+rVV10, PBEsol and RPBE put the static solution energy from N₂ gas from 1.60 to 2.11 eV, a spread of 29% of r²SCAN's value.", "log₁₀ of the solubility in this form": {"under N₂": {"100 °C": {"r²SCAN": -28.7, "r²SCAN+rVV10": -27.3, "PBEsol": -26.6, "RPBE": -33.5}, "400 °C": {"r²SCAN": -18.0, "r²SCAN+rVV10": -17.3, "PBEsol": -16.9, "RPBE": -20.7}, "800 °C": {"r²SCAN": -13.1, "r²SCAN+rVV10": -12.6, "PBEsol": -12.3, "RPBE": -14.7}}, "under NH₃ and H₂": {"100 °C": {"r²SCAN": -31.9, "r²SCAN+rVV10": -30.7, "PBEsol": -33.2, "RPBE": -34.6}, "400 °C": {"r²SCAN": -17.3, "r²SCAN+rVV10": -16.6, "PBEsol": -18.0, "RPBE": -18.8}, "800 °C": {"r²SCAN": -10.3, "r²SCAN+rVV10": -9.9, "PBEsol": -10.7, "RPBE": -11.2}}}, "r²SCAN's lowest form": {"form": "The guest lies 1.39 Å from the nearest site, which is one of Si.", "guest's nearest atoms' distances, Å": {"Si": [1.71, 1.71], "V": [1.87, 2.22, 2.22]}, "guest's Bader charge, e": -2.12, "guest's Bader volume, Å³": 10.5, "quanta of the guest's vibrations, meV": [48, 90, 102], "relaxation volume, Å³": 10.6, "strain energy of the fixed cell, eV": 0.03, "atoms around the guest (x y z from it, Å)": "Si -0.13 -1.57 0.65; Si 0.13 1.57 0.65; V 0.00 0.00 -1.87; V -2.18 -0.01 0.43; V 2.18 0.01 0.43; Si -1.17 -0.66 2.63; Si 1.17 0.66 2.63; Si 0.03 2.62 -1.70; Si -0.03 -2.62 -1.70; Si -2.24 -1.35 -1.72; Si 2.24 1.35 -1.72; Si 2.31 -1.34 -1.71; Si -2.31 1.34 -1.71; V 1.15 -1.98 2.60; V -1.15 1.98 2.60; Si -2.27 2.60 0.42; Si 2.27 -2.60 0.42"}}, "at the Si vacancy": {"lone vacancy's formation energy, eV": {"r²SCAN": 2.22, "r²SCAN+rVV10": 2.34, "PBEsol": 2.53, "RPBE": 2.09}, "solution energy, with the making of the vacancy, eV": {"from N₂ gas": {"static": {"r²SCAN": 2.57, "r²SCAN+rVV10": 2.53, "PBEsol": 2.58, "RPBE": 2.83}, "with zero-point energies": {"r²SCAN": 2.58, "r²SCAN+rVV10": 2.54, "PBEsol": 2.59, "RPBE": 2.84}}, "from NH₃, leaving H₂": {"static": {"r²SCAN": 3.56, "r²SCAN+rVV10": 3.53, "PBEsol": 3.81, "RPBE": 3.65}, "with zero-point energies": {"r²SCAN": 3.13, "r²SCAN+rVV10": 3.1, "PBEsol": 3.39, "RPBE": 3.23}}}, "binding energy, eV": {"static": {"r²SCAN": 1.41, "r²SCAN+rVV10": 1.46, "PBEsol": 1.55, "RPBE": 1.36}, "with zero-point energies": {"r²SCAN": 1.44, "r²SCAN+rVV10": 1.49, "PBEsol": 1.58, "RPBE": 1.39}}, "agreement": "r²SCAN, r²SCAN+rVV10, PBEsol and RPBE put the static binding energy from 1.36 to 1.55 eV, a spread of 13% of r²SCAN's value.", "log₁₀ of the vacancies per host atom that would trap half of the guests": {"100 °C": {"r²SCAN": -20.0, "r²SCAN+rVV10": -20.7, "PBEsol": -21.9, "RPBE": -19.4}, "400 °C": {"r²SCAN": -11.4, "r²SCAN+rVV10": -11.8, "PBEsol": -12.5, "RPBE": -11.1}, "800 °C": {"r²SCAN": -7.4, "r²SCAN+rVV10": -7.7, "PBEsol": -8.1, "RPBE": -7.3}}, "in r²SCAN": {"form": "The guest lies 1.09 Å from the nearest site, which is one of Si. Site with no atom of its own within 0.7 Å: Si (1.1 Å from the guest).", "guest's nearest atoms' distances, Å": {"Si": [1.79], "V": [1.85, 2.11, 2.19]}, "guest's Bader charge, e": -1.65, "guest's Bader volume, Å³": 11.2, "quanta of the guest's vibrations, meV": [44, 63, 72], "relaxation volume, Å³": 0.9, "strain energy of the fixed cell, eV": 0.0, "atoms around the guest (x y z from it, Å)": "Si 0.13 1.74 0.41; V 0.04 0.26 -1.83; V -2.07 0.28 0.27; V 2.15 0.24 0.28; Si -1.03 -0.45 2.41; Si 1.20 0.94 2.47; Si 0.04 -2.34 -1.78; Si -2.20 -1.06 -1.85; Si -2.11 -2.32 0.26; Si 2.36 -1.08 -1.84; Si 2.20 -2.33 0.28; V 1.20 -1.71 2.45; Si -2.25 1.60 -1.85; Si 2.30 1.59 -1.84; Si 0.07 2.87 -1.84; V -1.08 2.25 2.43"}}, "at the V vacancy": {"lone vacancy's formation energy, eV": {"r²SCAN": 3.3, "r²SCAN+rVV10": 3.36, "PBEsol": 3.22, "RPBE": 3.01}, "solution energy, with the making of the vacancy, eV": {"from N₂ gas": {"static": {"r²SCAN": 4.32, "r²SCAN+rVV10": 4.25, "PBEsol": 4.03, "RPBE": 4.39}, "with zero-point energies": {"r²SCAN": 4.33, "r²SCAN+rVV10": 4.26, "PBEsol": 4.05, "RPBE": 4.4}}, "from NH₃, leaving H₂": {"static": {"r²SCAN": 5.32, "r²SCAN+rVV10": 5.25, "PBEsol": 5.26, "RPBE": 5.21}, "with zero-point energies": {"r²SCAN": 4.88, "r²SCAN+rVV10": 4.82, "PBEsol": 4.84, "RPBE": 4.79}}}, "binding energy, eV": {"static": {"r²SCAN": 0.72, "r²SCAN+rVV10": 0.77, "PBEsol": 0.79, "RPBE": 0.72}, "with zero-point energies": {"r²SCAN": 0.76, "r²SCAN+rVV10": 0.8, "PBEsol": 0.82, "RPBE": 0.76}}, "agreement": "r²SCAN, r²SCAN+rVV10, PBEsol and RPBE put the static binding energy from 0.72 to 0.79 eV, a spread of 10% of r²SCAN's value.", "log₁₀ of the vacancies per host atom that would trap half of the guests": {"100 °C": {"r²SCAN": -11.1, "r²SCAN+rVV10": -11.7, "PBEsol": -11.9, "RPBE": -11.1}, "400 °C": {"r²SCAN": -6.6, "r²SCAN+rVV10": -7.0, "PBEsol": -7.1, "RPBE": -6.6}, "800 °C": {"r²SCAN": -4.6, "r²SCAN+rVV10": -4.8, "PBEsol": -4.9, "RPBE": -4.6}}, "in r²SCAN": {"form": "The guest lies 1.2 Å from the nearest site, which is one of V. Site with no atom of its own within 0.7 Å: V (1.2 Å from the guest).", "guest's nearest atoms' distances, Å": {"Si": [1.77, 1.89, 1.93, 2.24]}, "guest's Bader charge, e": -2.17, "guest's Bader volume, Å³": 12.2, "quanta of the guest's vibrations, meV": [44, 54, 77], "relaxation volume, Å³": 1.3, "strain energy of the fixed cell, eV": 0.0, "atoms around the guest (x y z from it, Å)": "Si 1.38 1.10 0.05; Si 1.09 -1.54 0.10; Si -0.20 0.26 1.90; Si -0.13 -0.98 -2.01; V -0.05 1.56 -1.94; Si -1.21 2.41 0.11; Si -2.27 0.30 -2.00; Si 2.23 0.29 -2.05; Si -1.16 -2.96 0.09; V -0.02 -2.32 2.23; Si 2.19 -0.91 2.18; Si -2.25 -0.97 2.16; V 3.43 -0.32 0.07"}}}, "run_times": ["a perfect crystal, relaxed in r²SCAN in VASP, 4 runs (1 to 9 atoms): 64 to 695 s each on 32 vCPUs (AMD EPYC, Intel Xeon).", "a perfect crystal, relaxed in PBEsol in VASP, 3 runs (1 to 9 atoms): 35 to 189 s each on 32 vCPUs (AMD EPYC, Intel Xeon).", "a perfect crystal, relaxed in RPBE in VASP, 3 runs (1 to 9 atoms): 33 to 356 s each on 32 vCPUs (AMD EPYC, Intel Xeon).", "a perfect crystal, relaxed in r²SCAN+rVV10 in VASP, 3 runs (1 to 9 atoms): 77 to 387 s each on 32 vCPUs (AMD EPYC).", "a reference gas, relaxed in r²SCAN in VASP, with its vibrations, 3 runs (2 to 4 atoms): 197 to 542 s each on 16 vCPUs (AMD EPYC).", "a reference gas, relaxed in PBEsol in VASP, with its vibrations, 3 runs (2 to 4 atoms): 131 to 211 s each on 16 vCPUs (AMD EPYC).", "a reference gas, relaxed in RPBE in VASP, with its vibrations, 3 runs (2 to 4 atoms): 90 to 210 s each on 16 vCPUs (AMD EPYC).", "a reference gas, relaxed in r²SCAN+rVV10 in VASP, with its vibrations, 3 runs (2 to 4 atoms): 550 to 1,448 s each on 16 vCPUs (AMD EPYC).", "single points in r²SCAN and r²SCAN+rVV10 in VASP, with Bader charges by critic2, and r²SCAN's levels on the fine mesh, 8 runs (161 to 163 atoms): 5,026 to 11,896 s each on 32 vCPUs (AMD EPYC, Intel Xeon).", "a PBEsol single point in VASP, on the coarse mesh, 8 runs (161 to 163 atoms): 978 to 1,588 s each on 16 vCPUs (AMD EPYC, Intel Xeon).", "a RPBE single point in VASP, on the coarse mesh, 8 runs (161 to 163 atoms): 1,079 to 2,304 s each on 16 vCPUs (AMD EPYC, Intel Xeon).", "a search for forms and paths with the learned potential PET-MAD-S 1.6, which only proposes structures (163 atoms): 4,796 s on 8 vCPUs (AMD EPYC).", "a search for forms and paths with the learned potential PET-OMat-S 1.0, which only proposes structures (163 atoms): 734 s on 8 vCPUs (Intel Xeon).", "the choice of the next runs, with any further paths from the learned potential PET-MAD-S 1.6, 4 runs: 2 to 1,077 s each on 4 vCPUs (AMD EPYC).", "a r²SCAN single point in VASP, to screen a proposed structure, 45 runs (161 to 163 atoms): 925 to 3,724 s each on 16 vCPUs (AMD EPYC, Intel Xeon).", "a r²SCAN relaxation in VASP, with the guest's force constants, 4 runs (162 to 163 atoms): 3,937 to 4,915 s each on 32 vCPUs (AMD EPYC, Intel Xeon).", "a r²SCAN search for a saddle in VASP, with the guest's force constants and a descent to its ends, 2 runs (163 atoms): 10,029 to 21,376 s each on 32 vCPUs (AMD EPYC).", "PBEsol single points in VASP, with and without spin, 4 runs (162 to 163 atoms): 2,954 to 4,143 s each on 16 vCPUs (AMD EPYC, Intel Xeon).", "a search for single sites' forms with the learned potential PET-MAD-S 1.6, which only proposes structures, 2 runs (161 atoms): 650 to 816 s each on 4 vCPUs (AMD EPYC).", "a search for single sites' forms with the learned potential PET-OMat-S 1.0, which only proposes structures, 2 runs (161 atoms): 433 to 639 s each on 4 vCPUs (AMD EPYC).", "a r²SCAN relaxation in VASP, 2 runs (161 atoms): 1,402 to 1,714 s each on 32 vCPUs (AMD EPYC, Intel Xeon).", "a search for the guest's forms at a vacancy with the learned potential PET-MAD-S 1.6, which only proposes structures, 4 runs (162 atoms): 341 to 454 s each on 8 vCPUs (AMD EPYC, Intel Xeon).", "a search for the guest's forms at a vacancy with the learned potential PET-OMat-S 1.0, which only proposes structures, 2 runs (162 atoms): 204 to 230 s each on 8 vCPUs (AMD EPYC)."]}